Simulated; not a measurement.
{"title": "Br dissolved in TaC, between its sites and at its vacancies", "series": ["Br in conducting carbides, at vacancies", "Br in conducting carbides, between the sites", "Light impurities in TaC, at C vacancies", "Light impurities in TaC, at Ta vacancies", "Light impurities in TaC, between the sites"], "method": "Plane-wave PAW DFT in VASP 6.6.1, in a neutral periodic cell of the ideal crystal, of fixed size, with no spin–orbit coupling. The supercells have no spin, though PBEsol tested the guest's main structures for a moment. The learned potentials PET-OMat-S 1.0 and PET-MAD-S 1.6 proposed structures and shaped the optimiser's steps, and give none of the values. r²SCAN relaxed them with quicker settings: a coarse 2×2×2 k-mesh, a smearing of 0.2 eV, a cutoff of 400 eV, and softer PAW datasets, some with fewer semicore shells. Those also gave the guest's force constants, by central differences with the host held still. Its final energies are single points at 500 eV, with the recommended or harder datasets, on a 5×5×5 mesh in the coarse mesh's density (Harris's energy), extrapolated from a smearing of 0.1 eV to none. For those each structure was given any symmetry that it had within 0.1 Å, and stretched to those datasets' lattice, which was relaxed at 800 eV. r²SCAN+rVV10, PBEsol and RPBE gave single points at those structures on the coarse mesh, stretched to each one's own lattice (for r²SCAN+rVV10 only to first order, by the pressure), and take r²SCAN's correction for the mesh and its force constants. Each relaxed its own gases and elements.", "search": "Each potential relaxed the guest from starts all over the crystal and within 2.8 Å of each vacancy, and shook the lowest forms. Forms with a neighbour of another element in the vacancy, and the guest at that neighbour's site, were also sought. r²SCAN screened the unlike low ones by single points, and relaxed the likeliest. A lower form can be missed, and the guest meets no other defect or guest. Twenty random cases were searched again, harder and from another seed but with the same potentials. They gave no lower interstitial, and one trap that was 0.04 eV lower. ", "definitions": "A solution energy is that of putting one guest atom in the crystal, in the lowest form found, and is positive where that costs energy. It's static unless it has the zero-point energies, of the guest and the gas alone. At a vacancy the guest may take the empty site or lie beside it, and the removed atom joins its own pure element (diamond; body-centred cubic Ta), so those energies are lower in a crystal that is poor in that element, and the sites are not for one equilibrium. A binding energy is that gained when an interstitial guest meets a vacancy that is already there. A solubility is the guests per host atom in equilibrium with 1 bar of each named gas, for an ideal gas and guests that don't meet. Above about −2 it only says how far the guest's activity must fall for the solution to be dilute, and any compound that the guest forms with the host would cap it. Values at a temperature count the guest's own harmonic vibrations and its equivalent places, but not the host's vibrations, expansion, melting or changes of phase, which can be worth a decade or two. A relaxation volume is the defect's swelling of the crystal at a fixed shape: the rise in the cell's pressure times its volume, over the bulk modulus for an even scaling of the perfect crystal. A free crystal's can differ much where the crystal is anisotropic or its atoms shift under pressure, and a small one even in sign. The strain energy is roughly what the even swelling would release, and hasn't been taken off.", "known_errors": "We found no sound measurement for this sort of guest and host, so these values are unchecked. In tests, a still finer mesh moved solution and binding energies by up to 0.07 eV (6%) in eight cases, harder datasets at 600 eV by up to 0.04 eV (1%) in six, and a self-consistent density moved five solution energies by up to 0.03 eV (1%). Seventeen metals' vacancies were within 3% of a second program's. The fine mesh's own correction can be 0.6 eV (20 to 60%), so the other methods, which borrow it, aren't wholly independent. The cell's size wasn't tested. Relaxation volumes come from the coarse mesh, and were up to 12% off for five interstitials, and probably about 20% for copper's vacancy, though one doubtful test gave 50%.", "doubts": ["Some of these results are doubtful; see the notes after them."], "host": {"name": "TaC", "structure": "rock salt", "space_group": "Fm-3m (225)", "r²SCAN lattice constants, Å": [4.467, 4.467, 4.467], "r²SCAN bulk modulus, under a uniform stretch with no relaxation, GPa": 339, "supercell": "128 sites, about 13 Å or more from their images", "formation energy, eV per atom": {"r²SCAN": -0.72, "r²SCAN+rVV10": -0.72, "PBEsol": -0.67, "RPBE": -0.64}, "r²SCAN mean Bader charges, e": {"Ta": 1.94, "C": -1.94}}, "forms": {"as an interstitial": {"solution energy, eV": {"from Br₂ gas": {"static": {"r²SCAN": 10.45, "r²SCAN+rVV10": 10.33, "PBEsol": 10.35, "RPBE": 10.65}, "with zero-point energies": {"r²SCAN": 10.48, "r²SCAN+rVV10": 10.36, "PBEsol": 10.39, "RPBE": 10.69}}, "from HBr, leaving H₂": {"static": {"r²SCAN": 10.99, "r²SCAN+rVV10": 10.86, "PBEsol": 10.88, "RPBE": 11.13}, "with zero-point energies": {"r²SCAN": 11.0, "r²SCAN+rVV10": 10.88, "PBEsol": 10.9, "RPBE": 11.15}}}, "agreement": "r²SCAN, r²SCAN+rVV10, PBEsol and RPBE put the static solution energy from Br₂ gas from 10.33 to 10.65 eV, a spread of 3% of r²SCAN's value.", "log₁₀ of the solubility in this form": {"under Br₂": {"100 °C": {"r²SCAN": -145.9, "r²SCAN+rVV10": -144.3, "PBEsol": -144.6, "RPBE": -148.7}, "400 °C": {"r²SCAN": -82.8, "r²SCAN+rVV10": -81.9, "PBEsol": -82.1, "RPBE": -84.4}, "800 °C": {"r²SCAN": -53.5, "r²SCAN+rVV10": -52.9, "PBEsol": -53.1, "RPBE": -54.5}}, "under HBr and H₂": {"100 °C": {"r²SCAN": -153.6, "r²SCAN+rVV10": -151.9, "PBEsol": -152.2, "RPBE": -155.5}, "400 °C": {"r²SCAN": -87.3, "r²SCAN+rVV10": -86.3, "PBEsol": -86.5, "RPBE": -88.4}, "800 °C": {"r²SCAN": -56.5, "r²SCAN+rVV10": -55.9, "PBEsol": -56.0, "RPBE": -57.1}}}, "r²SCAN's lowest form": {"form": "The guest is on a site of C, 0.12 Å from its centre. Site with no atom of its own within 0.7 Å: C (3.3 Å from the guest). An atom of C (2.4 Å from the guest) lies off the sites, or shares one. An atom of C (3.8 Å from the guest) lies off the sites, or shares one.", "guest's nearest atoms' distances, Å": {"C": [2.4, 3.04, 3.1, 3.1, 3.1, 3.1], "Ta": [2.49, 2.49, 2.54, 2.54, 2.64, 2.64]}, "guest's Bader charge, e": -0.7, "guest's Bader volume, Å³": 16.2, "quanta of the guest's vibrations, meV": [29, 31, 33], "relaxation volume, Å³": 26.0, "strain energy of the fixed cell, eV": 0.5, "atoms around the guest (x y z from it, Å)": "C 1.70 -1.70 0.00; Ta -2.49 -0.07 0.00; Ta 0.07 2.49 0.00; Ta 0.09 -0.09 2.53; Ta 0.09 -0.09 -2.53; Ta -0.11 -2.64 0.00; Ta 2.64 0.11 0.00; C -2.15 2.15 0.00; C 0.09 2.15 2.23; C -2.15 -0.09 -2.23; C 0.09 2.15 -2.23; C -2.15 -0.09 2.23; C 2.31 2.21 0.00; C -2.21 -2.31 0.00; C 0.05 -2.32 -2.25; C 2.32 -0.05 2.25; C 2.32 -0.05 -2.25; C 0.05 -2.32 2.25"}}, "at the C vacancy": {"lone vacancy's formation energy, eV": {"r²SCAN": 0.55, "r²SCAN+rVV10": 0.61, "PBEsol": 0.39, "RPBE": 0.38}, "solution energy, with the making of the vacancy, eV": {"from Br₂ gas": {"static": {"r²SCAN": 5.41, "r²SCAN+rVV10": 5.25, "PBEsol": 5.18, "RPBE": 5.78}, "with zero-point energies": {"r²SCAN": 5.44, "r²SCAN+rVV10": 5.28, "PBEsol": 5.21, "RPBE": 5.82}}, "from HBr, leaving H₂": {"static": {"r²SCAN": 5.95, "r²SCAN+rVV10": 5.78, "PBEsol": 5.71, "RPBE": 6.26}, "with zero-point energies": {"r²SCAN": 5.97, "r²SCAN+rVV10": 5.8, "PBEsol": 5.72, "RPBE": 6.28}}}, "binding energy, eV": {"static": {"r²SCAN": 5.59, "r²SCAN+rVV10": 5.69, "PBEsol": 5.57, "RPBE": 5.24}, "with zero-point energies": {"r²SCAN": 5.59, "r²SCAN+rVV10": 5.69, "PBEsol": 5.57, "RPBE": 5.25}}, "agreement": "r²SCAN, r²SCAN+rVV10, PBEsol and RPBE put the static binding energy from 5.24 to 5.69 eV, a spread of 8% of r²SCAN's value.", "log₁₀ of the vacancies per host atom that would trap half of the guests": {"100 °C": {"r²SCAN": -74.7, "r²SCAN+rVV10": -76.1, "PBEsol": -74.4, "RPBE": -70.1}, "400 °C": {"r²SCAN": -41.1, "r²SCAN+rVV10": -41.9, "PBEsol": -40.9, "RPBE": -38.5}, "800 °C": {"r²SCAN": -25.5, "r²SCAN+rVV10": -26.0, "PBEsol": -25.4, "RPBE": -23.9}}, "in r²SCAN": {"form": "The guest is on a site of C, 0.0 Å from its centre.", "guest's nearest atoms' distances, Å": {"Ta": [2.54, 2.54, 2.54, 2.54, 2.54, 2.54], "C": [3.15, 3.15, 3.15, 3.15, 3.15, 3.15, 3.15, 3.15, 3.15, 3.15, 3.15, 3.15]}, "guest's Bader charge, e": -0.77, "guest's Bader volume, Å³": 16.8, "quanta of the guest's vibrations, meV": [30, 30, 30], "relaxation volume, Å³": 15.7, "strain energy of the fixed cell, eV": 0.18, "atoms around the guest (x y z from it, Å)": "Ta -2.54 0.00 0.00; Ta 0.00 -2.54 0.00; Ta 0.00 0.00 2.54; Ta 0.00 0.00 -2.54; Ta 0.00 2.54 0.00; Ta 2.54 0.00 0.00; C 0.00 2.23 2.23; C 0.00 -2.23 -2.23; C 2.23 0.00 2.23; C 2.23 -2.23 0.00; C -2.23 0.00 -2.23; C -2.23 2.23 0.00; C 2.23 2.23 0.00; C 2.23 0.00 -2.23; C 0.00 2.23 -2.23; C -2.23 -2.23 0.00; C -2.23 0.00 2.23; C 0.00 -2.23 2.23"}}, "at the Ta vacancy": {"lone vacancy's formation energy, eV": {"r²SCAN": 3.35, "r²SCAN+rVV10": 3.57, "PBEsol": 4.13, "RPBE": 3.33}, "solution energy, with the making of the vacancy, eV": {"from Br₂ gas": {"static": {"r²SCAN": 8.94, "r²SCAN+rVV10": 8.86, "PBEsol": 8.63, "RPBE": 8.98}, "with zero-point energies": {"r²SCAN": 8.98, "r²SCAN+rVV10": 8.89, "PBEsol": 8.67, "RPBE": 9.02}}, "from HBr, leaving H₂": {"static": {"r²SCAN": 9.48, "r²SCAN+rVV10": 9.39, "PBEsol": 9.16, "RPBE": 9.46}, "with zero-point energies": {"r²SCAN": 9.5, "r²SCAN+rVV10": 9.41, "PBEsol": 9.18, "RPBE": 9.48}}}, "binding energy, eV": {"static": {"r²SCAN": 4.85, "r²SCAN+rVV10": 5.03, "PBEsol": 5.85, "RPBE": 5.0}, "with zero-point energies": {"r²SCAN": 4.86, "r²SCAN+rVV10": 5.04, "PBEsol": 5.85, "RPBE": 5.0}}, "agreement": "r²SCAN, r²SCAN+rVV10, PBEsol and RPBE put the static binding energy from 4.85 to 5.85 eV, a spread of 21% of r²SCAN's value.", "log₁₀ of the vacancies per host atom that would trap half of the guests": {"100 °C": {"r²SCAN": -66.3, "r²SCAN+rVV10": -68.7, "PBEsol": -79.7, "RPBE": -68.2}, "400 °C": {"r²SCAN": -37.1, "r²SCAN+rVV10": -38.4, "PBEsol": -44.5, "RPBE": -38.1}, "800 °C": {"r²SCAN": -23.5, "r²SCAN+rVV10": -24.4, "PBEsol": -28.2, "RPBE": -24.2}}, "in r²SCAN": {"form": "The guest is on a site of C, 0.27 Å from its centre. Site with no atom of its own within 0.7 Å: Ta (2.0 Å from the guest). An atom of C (2.7 Å from the guest) lies off the sites, or shares one.", "guest's nearest atoms' distances, Å": {"Ta": [2.52, 2.52, 2.54, 2.54, 2.71], "C": [2.69, 2.78, 2.78, 3.01, 3.01, 3.14, 3.17, 3.17, 3.22]}, "guest's Bader charge, e": -0.68, "guest's Bader volume, Å³": 17.4, "quanta of the guest's vibrations, meV": [20, 33, 33], "relaxation volume, Å³": 9.3, "strain energy of the fixed cell, eV": 0.06, "atoms around the guest (x y z from it, Å)": "Ta 0.22 0.03 2.51; Ta 0.22 -2.51 -0.03; Ta 0.23 2.53 -0.03; Ta 0.23 0.03 -2.53; C -2.54 0.63 -0.63; Ta 2.71 0.02 -0.02; C -1.99 1.94 -0.07; C -1.99 0.07 -1.94; C -1.94 0.02 2.30; C -1.94 -2.30 -0.02; C 0.27 -2.21 2.21; C 0.26 2.26 2.20; C 0.26 -2.20 -2.26; C 0.26 2.27 -2.27; C 2.48 -2.20 -0.03; C 2.48 0.03 2.20; C 2.46 0.03 -2.26; C 2.46 2.26 -0.03"}}}, "notes_on_the_results": {"doubts": ["The fixed cell holds 0.50 eV of strain with the lowest interstitial, and in a larger one its energy would probably be lower by half of that or more."]}, "run_times": ["a perfect crystal, relaxed in r²SCAN in VASP, 4 runs (1 to 2 atoms): 60 to 200 s each on 32 vCPUs (AMD EPYC).", "a perfect crystal, relaxed in PBEsol in VASP, 3 runs (1 to 2 atoms): 45 to 65 s each on 32 vCPUs (AMD EPYC, Intel Xeon).", "a perfect crystal, relaxed in RPBE in VASP, 3 runs (1 to 2 atoms): 35 to 79 s each on 32 vCPUs (AMD EPYC, Intel Xeon).", "a perfect crystal, relaxed in r²SCAN+rVV10 in VASP, 3 runs (1 to 2 atoms): 43 to 73 s each on 32 vCPUs (AMD EPYC).", "a reference gas, relaxed in r²SCAN in VASP, with its vibrations, 3 runs (2 atoms): 171 to 225 s each on 16 vCPUs (AMD EPYC).", "a reference gas, relaxed in PBEsol in VASP, with its vibrations, 3 runs (2 atoms): 78 to 195 s each on 16 vCPUs (AMD EPYC).", "a reference gas, relaxed in RPBE in VASP, with its vibrations, 3 runs (2 atoms): 80 to 177 s each on 16 vCPUs (AMD EPYC).", "a reference gas, relaxed in r²SCAN+rVV10 in VASP, with its vibrations, 3 runs (2 atoms): 389 to 766 s each on 16 vCPUs (AMD EPYC).", "single points in r²SCAN and r²SCAN+rVV10 in VASP, with Bader charges by critic2, and r²SCAN's levels on the fine mesh, 7 runs (127 to 129 atoms): 2,503 to 10,037 s each on 32 vCPUs (AMD EPYC, Intel Xeon).", "a PBEsol single point in VASP, on the coarse mesh, 7 runs (127 to 129 atoms): 754 to 975 s each on 16 vCPUs (AMD EPYC).", "a RPBE single point in VASP, on the coarse mesh, 7 runs (127 to 129 atoms): 878 to 1,526 s each on 16 vCPUs (AMD EPYC, Intel Xeon).", "a search for forms and paths with the learned potential PET-OMat-S 1.0, which only proposes structures (129 atoms): 1,896 s on 8 vCPUs (AMD EPYC).", "a search for forms and paths with the learned potential PET-MAD-S 1.6, which only proposes structures (129 atoms): 4,179 s on 8 vCPUs (Intel Xeon).", "the choice of the next runs, with any further paths from the learned potential PET-OMat-S 1.0, 6 runs: 7 to 28 s each on 4 vCPUs (AMD EPYC).", "a r²SCAN single point in VASP, to screen a proposed structure, 55 runs (127 to 129 atoms): 508 to 1,745 s each on 16 vCPUs (AMD EPYC, Intel Xeon).", "a r²SCAN relaxation in VASP, with the guest's force constants, 8 runs (128 to 129 atoms): 1,421 to 5,627 s each on 32 vCPUs (AMD EPYC, Intel Xeon).", "a r²SCAN search for a saddle in VASP, with the guest's force constants and a descent to its ends, 2 runs (129 atoms): 6,071 to 11,654 s each on 32 vCPUs (AMD EPYC).", "PBEsol single points in VASP, with and without spin, 4 runs (128 to 129 atoms): 1,749 to 3,441 s each on 16 vCPUs (AMD EPYC).", "a search for single sites' forms with the learned potential PET-MAD-S 1.6, which only proposes structures, 2 runs (127 atoms): 612 to 637 s each on 4 vCPUs (AMD EPYC).", "a search for single sites' forms with the learned potential PET-OMat-S 1.0, which only proposes structures, 2 runs (127 atoms): 419 to 481 s each on 4 vCPUs (AMD EPYC).", "a r²SCAN relaxation in VASP, 2 runs (127 atoms): 1,530 to 2,041 s each on 32 vCPUs (AMD EPYC, Intel Xeon).", "a search for the guest's forms at a vacancy with the learned potential PET-OMat-S 1.0, which only proposes structures, 4 runs (128 atoms): 101 to 358 s each on 8 vCPUs (AMD EPYC, Intel Xeon).", "a search for the guest's forms at a vacancy with the learned potential PET-MAD-S 1.6, which only proposes structures, 2 runs (128 atoms): 191 to 192 s each on 8 vCPUs (AMD EPYC, Intel Xeon)."]}